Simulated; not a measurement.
{"reaction": "NbH3Cl2 + AlH3 → NbH4Cl + AlH2Cl", "what": "Exchange of ligands in the gas: Cl on Nb changes places with H on the Al of AlH3.", "about": "One reaction of two uncharged molecules in the gas. The first is a precursor for atomic layer or chemical vapour deposition, a fragment of one or the product of its earlier exchanges, and the other a co-reactant, etchant, by-product or radical that it may meet. Such reactions run where doses overlap, and are only analogues of those on a surface. The reaction was listed by rule, so the same pair may react faster in another way, and its molecules may never have been made. Each is taken as a monomer, though some, such as BH3 and many of Al's, dimerise. Formulas show which atoms are joined, and no multiple bonds.", "method": {"program": "PySCF 2.15.1, in Gaussian basis sets with density fitting. Elements beyond Kr have scalar-relativistic core potentials, and lighter ones no relativity.", "search": "The learned potential OrbMol-v2 searched each molecule's shapes, conformers and spins. It sought the path from random guesses with the bonds half made, and by drawing the free molecules together, and followed each saddle down on both sides. Isomers of one complex are taken to interconvert freely.", "structures": "The lowest few forms of each molecule and the lowest path's saddles were relaxed in ωB97X-D3(BJ), in def2-TZVP with def2-SVP on C and H. So were that path's intermediates, and the reactants' complex and the deepest one where the potential binds them by over 34 kJ/mol, in one whole spin. That functional also gave the harmonic vibrations (by finite differences), the dipoles, the Mayer bond orders and the Hirshfeld charges, whose free atoms are spherical, spin-restricted Hartree–Fock ones.", "energies": "Single points on those structures in def2-TZVPD, with no counterpoise correction. ωB97M-V is the main method, and each molecule has the spin that is lowest in it. Open shells are unrestricted, and so is a singlet saddle, pair's complex or molecule with a partly filled d shell, where ωB97X-D3(BJ) finds that lower. Those states were tested for stability only in that functional, from which the others start. The d⁰ molecules of Cr, Ru and Os were tested too, unless a doubt says otherwise, but are taken as open shells only where all four functionals prefer that by 8 kJ/mol or more, since exact exchange favours it. Other singlet molecules are restricted and untested. r²SCAN has no exact exchange, and usually puts barriers too low. Spin–orbit coupling is left out, but for the levels of free O, OH and halogen atoms, which are from separate first-order PBE0 runs in our DFT code.", "CCSD(T)": "On restricted Hartree–Fock orbitals with a frozen core, in def2-TZVPP, plus MP2's change on going to def2-QZVPP. It isn't extrapolated to a complete basis. Transition metals' outer s and p shells, and the d shells of Ga to Br and In to I, are correlated in these valence bases with no counterpoise correction, which overbinds their saddles and complexes (by up to 26 kJ/mol, or 39%, in a few tests in MP2).", "thermal_terms": "Ideal gases at 1 bar, of rigid rotors with unscaled harmonic vibrations, each in one conformer. The entropy of modes under about 100 cm⁻¹ is damped by Grimme's formula. All the methods share these terms.", "rates": "Transition-state theory from the free reactants over each saddle, with Eckart's tunnelling. That is in series with their meeting, as hard spheres 5 Å across, and with the products' parting, by detailed balance with such a meeting (or for a single product, with its falling apart at kT/h). They're forward rates, in the limit of high pressure, with any complex in a steady state. An error of 10 kJ/mol changes one eightfold at 300 °C. The shared entropies' error can be tenfold too, and isn't in the spread."}, "known_errors": ["Against measurements on small molecules, ωB97M-V missed three of our five marks. Its reaction enthalpies are off by 7 kJ/mol on average (8%) in 27 cases with no transition metal, which passed, and by 20 (24%) in 14 with one, which missed. Its 16 rates of abstraction are off threefold on average, which passed. Its 12 other rates are off twentyfold, and their changes between like cases by 106%, which missed. The worst are its only two of transition metals: Ti(NMe2)4 with NH3 is ten million times too slow, for no known reason, and Fe(CO)4 with H2, which changes spin, 20,000 times too fast. Its 20 activation energies are off by 7 kJ/mol (42%), which missed. In that order CCSD(T), which lacks that Ti case, is off by 6%, 16%, elevenfold, eightfold and 21%. Four more cases have no calculated rate. Nearly all the rates are of silanes and germanes, and none is of Mo, W, Ru, Rh or Ir, nor of an exchange between centres, a silylation, an addition to an oxo or a transfer of O.", "In 47 random cases with a rate, most of them small, a separate search from other random starts gave one over ten times higher in 1 (2%), by 300,000 times, and over ten times lower in 2.", "DFT refines only the potential's lowest saddle for a stage, unless that fails. "], "molecules": {"NbH3Cl2": {"spin": "singlet", "reacting_bonds": ["Nb–Cl 2.26 Å, order 1.11"], "charges_e": ["Nb +0.62"], "dipole_D": 0.76, "symmetry_number": 2}, "AlH3": {"spin": "singlet", "reacting_bonds": ["Al–H 1.59 Å, order 0.95"], "charges_e": ["Al +0.49"], "dipole_D": 0.0, "symmetry_number": 6}, "NbH4Cl": {"spin": "singlet", "reacting_bonds": ["Nb–H 1.78 Å, order 0.96"], "charges_e": ["Nb +0.66"], "dipole_D": 0.9, "symmetry_number": 1}, "AlH2Cl": {"spin": "singlet", "reacting_bonds": ["Al–Cl 2.10 Å, order 1.18"], "charges_e": ["Al +0.52"], "dipole_D": 1.3, "symmetry_number": 2}}, "reaction_enthalpy_at_298_K_kJ_mol": {"ωB97M-V": 44.1, "PW6B95-D3(BJ)": 48.8, "PBE0-D3(BJ)": 49.2, "r²SCAN-D4": 51.0, "CCSD(T)": 53.6, "range": "9.5 kJ/mol, 19% of their mean size", "signs": "agree"}, "of_which_zero_point_kJ_mol": 0.0, "reaction_entropy_at_298_K_J_mol_K": 22.1, "ωB97M-V_reaction_free_energy_at_1_bar_kJ_mol": {"100 °C": 35.7, "200 °C": 33.2, "300 °C": 30.6, "400 °C": 28.0}, "paths": [{"whole_spin": "singlet", "tries": 64, "path": "The lowest found. A lower one may exist.", "stages": [{"no_barrier": "On the potential the free reactants can fall together into the products' complex with no barrier. ωB97X-D3(BJ) single points at 20 places on that approach, from +1 to -163 kJ/mol over those molecules in their lowest spins, show none over 4 kJ/mol, though one between two of them wouldn't show, and that functional and basis tend to bind more than ωB97M-V does."}], "lowest_complexes_found": [{"what": "the products' complex", "enthalpy_over_the_free_reactants_at_298_K_kJ_mol": {"ωB97M-V": -135.2, "PW6B95-D3(BJ)": -143.8, "PBE0-D3(BJ)": -150.2, "r²SCAN-D4": -146.2, "range": "15.0 kJ/mol, 10% of their mean size", "signs": "agree"}, "entropy_at_298_K_J_mol_K": -153.1, "parting": ["Nb–Cl 3.51 Å, order 0.06", "Al–H 1.73 Å, order 0.45"], "forming": ["Nb–H 1.88 Å, order 0.51", "Al–Cl 2.11 Å, order 1.15"], "other_bonds_between_the_two": ["Nb–Al 2.70 Å, order 0.49", "Nb–H 1.88 Å, order 0.51"], "charge_on_the_first_reactants_atoms_e": -0.08}, {"what": "the reactants' complex", "enthalpy_over_the_free_reactants_at_298_K_kJ_mol": {"ωB97M-V": -132.3, "PW6B95-D3(BJ)": -146.1, "PBE0-D3(BJ)": -145.6, "r²SCAN-D4": -146.9, "range": "14.6 kJ/mol, 10% of their mean size", "signs": "agree"}, "entropy_at_298_K_J_mol_K": -150.0, "parting": ["Nb–Cl 2.27 Å, order 1.13", "Al–H 1.71 Å, order 0.43"], "forming": ["Nb–H 1.86 Å, order 0.51", "Al–Cl 4.38 Å, order 0.00"], "other_bonds_between_the_two": ["Nb–Al 2.79 Å, order 0.52", "H–Al 1.71 Å, order 0.43"], "charge_on_the_first_reactants_atoms_e": 0.06}]}], "rates": {"no_saddle": "The methods enter only by the reaction's free energy, so their agreement says nothing of the rate's error.", "°C": [100, 200, 300, 400], "log10_rate_constant_cm3_per_molecule_and_s": {"ωB97M-V": [-14.5, -13.1, -12.2, -11.5], "PW6B95-D3(BJ)": [-15.1, -13.6, -12.6, -11.9], "PBE0-D3(BJ)": [-15.2, -13.6, -12.6, -11.9], "r²SCAN-D4": [-15.4, -13.8, -12.8, -12.1], "CCSD(T)": [-15.8, -14.1, -13.0, -12.3], "range": [1.3, 1.0, 0.8, 0.8]}, "ωB97M-V_log10_chance_per_collision": [-5.1, -3.8, -2.9, -2.3], "ωB97M-V_limited_at_300_°C_by": "the products' parting, so this is only a ceiling, and the need to line up can make the real rate far lower"}, "doubts": ["Some of these results are doubtful; see the notes after them."], "notes_on_the_results": {"doubts": ["At 100 °C and 1 bar a complex's free energy in ωB97M-V is 77 kJ/mol under both the free reactants' and the products'. So once collisions have cooled it the pair can be held there, and the products may come far more slowly than this rate, which counts only free reactants."]}, "run_times": ["search over shapes, conformers and spins, with the learned potential OrbMol-v2, 4 runs (4 to 6 atoms): 13 to 40 s each on 4 vCPUs (Intel Xeon).", "ωB97X-D3(BJ) relaxations and vibrations, and single points in four functionals, in PySCF, 4 runs (4 to 6 atoms): 15 to 125 s each on 4 vCPUs (AMD EPYC).", "search for forms with the ligands in other places, with the learned potential OrbMol-v2, 2 runs (6 atoms): 18 to 25 s each on 4 vCPUs (AMD EPYC).", "ωB97X-D3(BJ) relaxations and vibrations, and single points in four functionals, in PySCF, 2 runs (6 atoms): 107 to 110 s each on 8 vCPUs (AMD EPYC).", "search for a reaction's path, with the learned potential OrbMol-v2 (10 atoms): 284 s on 16 vCPUs (AMD EPYC).", "ωB97X-D3(BJ) single points along a path, in PySCF (10 atoms): 157 s on 8 vCPUs (AMD EPYC).", "ωB97X-D3(BJ) relaxation of a complex, its vibrations, and single points in four functionals, in PySCF, 2 runs (10 atoms): 318 to 415 s each on 8 vCPUs (AMD EPYC, Intel Xeon).", "CCSD(T) in a triple-zeta basis, and MP2 in that and a quadruple-zeta one, in PySCF (6 atoms): 133 s on 8 vCPUs (AMD EPYC).", "CCSD(T) in a triple-zeta basis, and MP2 in that and a quadruple-zeta one, in PySCF, 3 runs (4 to 6 atoms): 7 to 100 s each on 4 vCPUs (AMD EPYC)."]}